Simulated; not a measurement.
{"formula": "K2Tl4O7", "space_group": "P-31m", "property": "effective masses", "method": {"name": "r²SCAN without spin–orbit coupling or phonons, as the bare bands' conductivity masses, averaged over each edge's carriers at 300 K", "program": "The DFT code and BoltzTraP2 26.3.1"}, "notes": ["A carrier's mass is the harmonic mean over directions.", "The distance to the next band is the least at one k-point, among the states within 0.1 eV of the edge.", "Spin–orbit coupling on its heavy atoms can change the masses markedly."], "caution": "Some of these results are doubtful; see the notes after them.", "values": {"electron_mass_mₑ": 0.22, "electron_masses_by_direction_mₑ": {"in the ab plane": 0.2, "along c": 0.26}, "electron_density_of_states_mass_mₑ": 0.21, "effective_density_of_conduction_states_at_300_K_per_cm3": 2.4e+18, "conduction_bottom_at": "Γ", "distance_to_the_next_conduction_band_eV": 3.01, "hole_mass_mₑ": 3.0, "hole_masses_by_direction_mₑ": {"in the ab plane": 2.8, "along c": 3.5}, "hole_density_of_states_mass_mₑ": 7.5, "effective_density_of_valence_states_at_300_K_per_cm3": 5.1e+20, "valence_top_at": "A", "distance_to_the_next_valence_band_eV": 0.0}, "structure": {"cell": {"a": 5.841, "c": 7.38}, "sites": [["K", "2c", "1/3", "2/3", 0], ["Tl", "2d", "1/3", "2/3", 0.5], ["Tl", "2e", 0, 0, 0.2826], ["O", "1a", 0, 0, 0], ["O", "6k", 0.3672, 0, 0.3211]], "relaxed_in": "r²SCAN", "starting_structure": "a guess, made by putting other elements into a structure that a learned potential had relaxed, and scaling its cell"}, "ground_state": {"method": "r²SCAN", "program": "dft", "energy_above_hull_meV_per_atom": 64, "magnetic_order": "none"}, "notes_on_the_results": {"notes": ["Two bands meet at the valence top, to within 5 meV.", "The gap of these bands, 0.42 eV, is well under HSE06's with spin–orbit coupling, 1.13, so a light band's mass is probably too light.", "The remaining notes are on the crystal's structure and ground state.", "In r²SCAN, a gap as narrow as this crystal's is often half the real one, or less."], "on_the_method": {"known_error": "These bands' gap is far from HSE06's, which our tests don't cover, and a light band's mass can then be off by a factor of two or more."}}, "run_times": {"this_property": ["r²SCAN single point with band energies, 2 runs (13 atoms, 150 k-points): 13 s (bands at 26 k-points) and 16 s (bands at 40 k-points) on 4 vCPUs (Intel Xeon).", "r²SCAN single point with band energies, 4 runs (13 atoms, 150 k-points): from 12 s (bands at 218 k-points) to 62 s (bands at 320 k-points) on 16 vCPUs (Intel Xeon), summing to 1.8 min.", "BoltzTraP2, band interpolation and Boltzmann transport (13 atoms, 7 bands, 512 irreducible k-points): 40 s on 4 vCPUs (AMD EPYC).", "Together these used 33 vCPU-minutes."]}}